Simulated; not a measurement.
{"property": "nucleation of a metal on a surface: a small cluster, flat against heaped", "metal": "Mg", "atoms": 3, "substrate": "Si(111), with one CH₃ on each top Si atom", "series": ["Mg clusters on Si(111), with one CH₃ on each top Si atom, by the number of atoms", "Clusters of 3 atoms on Si(111), with one CH₃ on each top Si atom, by the metal", "Clusters of 3 Mg atoms, by the substrate"], "slab": "The slab was cut from the bulk crystal, with 3 bilayers and an H-capped back. The lowest bilayer and its H are held. Its cell has 99 atoms. A cluster on top may be only metastable, and bindings can't be compared between metals here.", "method": "Plane-wave PAW DFT, with a dipole correction, a 2×2 k-mesh and 0.03 eV of Gaussian smearing, from which the energies are extrapolated to none. r²SCAN+rVV10 (cutoff 510 eV) chose the structures. PBEsol (510 eV) and rev-vdW-DF2 (510 eV) relaxed those again wherever they give a value, with no wider search. All are on r²SCAN+rVV10's lattice. In the DFT code each final energy had a search for lower electronic states with collinear spins, which doesn't try every magnetic order. There is no spin–orbit, zero-point or thermal term, and no vibrations were calculated. The free atom is in each method's lowest state, which needn't be the real atom's.", "search": "The learned potentials PET-MAD-S v1.6.0 and PET-OMat-S v1.0.0 (with D3) and a third one relaxed 370 random, grown and altered starts, and any that split or came within 4.3 Å of its periodic image was dropped. r²SCAN+rVV10 at 450 eV on a 1×1 k-mesh shifted off Γ began to relax 11 of their low structures, and went on with 6, of which 4 had the full settings. A potential also chose some of the relaxations' steps, but every structure here ends on DFT's own forces (at most 0.06 eV/Å, or 0.08 in the other relaxed methods).", "definitions": "A cluster is heaped if an atom sits on top of others, or stands over 1.2 Å above one and clearly further from the slab, so an upright one counts. Any other is called flat, and can be tilted, puckered or even three-dimensional. Either may be a saddle. One under which a bond of the slab has parted counts apart, as reacted. Reactions, alloying and defects weren't searched for. But for their difference, the energies are of the lower of flat and heaped, and a positive binding is a gain.", "known_errors": "This method missed our own marks against measurements. In r²SCAN+rVV10, dimers' binding on metals had a median error of 47% (0.09 eV; always guessing the measured median gives 34%), too strong in 6 of 14, with the right sign in 10 of 11 changes over 0.1 eV. Lone atoms' binding, nearly all on metals, had a median error of 26% (0.53 eV; always guessing the measured median gives 15%), too strong in 21 of 26, with the right sign in 48 of 62 changes over 0.1 eV. Whether the flat cluster of six is the lower gave the observed wetting in 50 of 59 pairs, and wrongly said 'wets' in 9 and 'does not wet' in 0, while guessing that metals alone are wetted gets 50. No nitride, silica or passivated face was among these. A search of twice the effort from another seed, on 25 random pairs of this sort, ended over 0.1 eV lower for 8 of 129 structures and as much higher for 1 (by at most 1.2 eV, or 11% of that one's binding against free atoms). It found 6 forms that the first hadn't, and missed 3. With a denser mesh (and a metal one layer thicker) or a wider sheet, the binding per atom of 12 clusters of four against free atoms moved by at most 0.09 eV (2%). Heaped less flat moved by at most 0.11 eV (10% of its mean size), but for one case whose new search missed the lowest heap, by 2.0 eV.", "energies_eV": {"heaped less flat, for the whole cluster (positive if flat is lower)": {"r²SCAN+rVV10": 0.16, "PBEsol": 0.1, "rev-vdW-DF2": 0.15}, "binding per atom, against lone adatoms": {"r²SCAN+rVV10": 0.22, "PBEsol": 0.25, "rev-vdW-DF2": 0.12}, "binding of the last atom, against a lone adatom": {"r²SCAN+rVV10": 0.52, "PBEsol": 0.55, "rev-vdW-DF2": 0.29}, "energy per atom over the bulk metal": {"r²SCAN+rVV10": 1.48, "PBEsol": 1.42, "rev-vdW-DF2": 1.13}, "binding per atom, against free atoms": {"r²SCAN+rVV10": 0.34, "PBEsol": 0.3, "rev-vdW-DF2": 0.24}}, "agreement_on_the_sign": {"heaped less flat, for the whole cluster (positive if flat is lower)": "all 3 methods agree", "binding per atom, against lone adatoms": "all 3 methods agree"}, "structures_in_r²SCAN+rVV10": {"surface_cell_ang": [[11.53, 0.0], [-5.77, 9.99]], "flat": {"shape": "planar", "raised_atoms": 0, "distances_between_neighbours_ang": [3.23, 3.23, 3.23], "each_atom's_nearest_in_the_slab_ang": ["H 3.36", "H 3.36", "H 3.36"], "heights_over_the_clean_slab's_highest_atom_but_H_ang": [3.49, 3.49, 3.49], "largest_move_of_a_slab_atom_but_H_ang": 0.02, "bader_charge_e": 0.12, "atoms'_Hirshfeld_moments_muB": [0.0, 0.0, 0.0], "moment_of_the_cell_muB": 0.0, "highest_filled_and_lowest_empty_level_on_the_mesh_from_the_vacuum_eV": [-4.11, -2.88], "binding_within_the_cluster_lifted_off_and_frozen_eV": 0.62, "binding_of_that_frozen_cluster_to_the_slab_eV": 0.39, "distance_to_its_periodic_image_ang": 8.3, "atoms_from_its_middle_ang": ["Mg 1.62 0.92 0.00", "Mg -0.01 -1.86 0.00", "Mg -1.61 0.94 0.00"], "nearest_slab_atoms_ang": ["H 0.37 0.95 -3.12", "H 0.64 -0.80 -3.11", "H -1.01 -0.16 -3.12", "H -1.53 -2.39 -3.10", "H -1.29 2.52 -3.10", "H 2.84 -0.14 -3.10", "H -3.43 0.94 -3.10", "H 2.53 2.50 -3.10", "H 0.90 -3.45 -3.10"]}, "heaped": {"shape": "planar", "raised_atoms": 1, "distances_between_neighbours_ang": [3.25, 3.26, 3.26], "each_atom's_nearest_in_the_slab_ang": ["H 3.48", "H 3.39", "H 6.12"], "heights_over_the_clean_slab's_highest_atom_but_H_ang": [3.68, 3.68, 6.49], "largest_move_of_a_slab_atom_but_H_ang": 0.01, "bader_charge_e": 0.08, "atoms'_Hirshfeld_moments_muB": [0.0, 0.0, 0.0], "moment_of_the_cell_muB": 0.0, "highest_filled_and_lowest_empty_level_on_the_mesh_from_the_vacuum_eV": [-4.06, -2.82], "binding_within_the_cluster_lifted_off_and_frozen_eV": 0.62, "binding_of_that_frozen_cluster_to_the_slab_eV": 0.23, "distance_to_its_periodic_image_ang": 8.3, "atoms_from_its_middle_ang": ["Mg 1.62 0.04 -0.94", "Mg -1.61 -0.26 -0.93", "Mg -0.02 0.22 1.87"], "nearest_slab_atoms_ang": ["H -1.81 -1.00 -4.24", "H 2.01 -0.99 -4.23", "H 0.31 0.58 -4.23", "H 2.53 1.26 -4.23", "H -1.31 1.27 -4.23"]}}, "lone_adatom": {"binding_against_the_free_atom_eV": {"r²SCAN+rVV10": 0.11, "PBEsol": 0.05, "rev-vdW-DF2": 0.12}, "in_r²SCAN+rVV10": {"each_atom's_nearest_in_the_slab_ang": ["H 3.52"], "heights_over_the_clean_slab's_highest_atom_but_H_ang": [3.57], "largest_move_of_a_slab_atom_but_H_ang": 0.01, "bader_charge_e": 0.05, "atoms'_Hirshfeld_moments_muB": [0.0], "moment_of_the_cell_muB": 0.0, "highest_filled_and_lowest_empty_level_on_the_mesh_from_the_vacuum_eV": [-4.03, -2.8]}}, "free_atom's_unpaired_electrons": {"r²SCAN+rVV10": 0.0, "PBEsol": 0.0, "rev-vdW-DF2": 0.0, "HSE06+D3(BJ)": 0.0}, "bulk_metal_cohesive_energy_eV": {"r²SCAN+rVV10": 1.82, "PBEsol": 1.72, "rev-vdW-DF2": 1.37}, "clean_slab_in_r²SCAN+rVV10": {"band_edges_from_the_vacuum_on_a_3x3_mesh_through_Gamma_eV": [-3.96, -2.72]}, "other_runs": "Those of the lone adatom, the clean slab and the other references are in this pair's record of two atoms, and each smaller cluster's in its own.", "run_times": ["relaxations with a learned potential, and not DFT, 4 runs (102 atoms): 1 to 13 s each on one shared H100.", "search for a cluster's structures on the learned potential PET-MAD-S v1.6.0 (102 atoms): 494 s on 8 vCPUs (AMD EPYC).", "search for a cluster's structures on the learned potential PET-OMat-S v1.0.0 (102 atoms): 1,050 s on 8 vCPUs (AMD EPYC).", "r²SCAN+rVV10 points of a first look at a cluster, in the DFT code, 3 runs (102 atoms): 11 to 15 s each on one H100.", "r²SCAN+rVV10 points of a first look at a cluster (first steps chosen on PET-MAD-S v1.6.0, corrected to them), in the DFT code, 6 runs (102 atoms): 18 to 21 s each on one H100.", "r²SCAN+rVV10 points of a first look at a cluster (first steps chosen on PET-OMat-S v1.0.0, corrected to them), in the DFT code, 2 runs (102 atoms): 16 to 18 s each on one H100.", "r²SCAN+rVV10 points that relax a cluster, with the search for lower states, in the DFT code, 3 runs (102 atoms): 17 to 19 s each on one H100.", "r²SCAN+rVV10 points that relax a cluster, with the search for lower states (first steps chosen on PET-MAD-S v1.6.0, corrected to them), in the DFT code (102 atoms): 27 s on one H100.", "PBEsol points that relax a cluster, with the search for lower states, in the DFT code, 2 runs (102 atoms): 14 to 15 s each on one H100.", "rev-vdW-DF2 points that relax a cluster, with the search for lower states, in the DFT code, 2 runs (102 atoms): 16 s each on one H100.", "r²SCAN+rVV10 single points of a cluster lifted off its slab, with the search for lower states, in the DFT code, 2 runs (3 atoms): 10 to 11 s each on one H100."]}